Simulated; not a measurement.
{"reaction": "BCl3 + HI → BCl2I + HCl", "what": "Protolysis in the gas: the I of HI takes the place of Cl on B, and that leaves with its H.", "about": "One reaction of two uncharged molecules in the gas. The first is a precursor for atomic layer or chemical vapour deposition, a fragment of one or the product of its earlier exchanges, and the other a co-reactant, etchant, by-product or radical that it may meet. Such reactions run where doses overlap, and are only analogues of those on a surface. The reaction was listed by rule, so the same pair may react faster in another way, and its molecules may never have been made. Each is taken as a monomer, though some, such as BH3 and many of Al's, dimerise. Formulas show which atoms are joined, and no multiple bonds.", "method": {"program": "PySCF 2.15.1, in Gaussian basis sets with density fitting. Elements beyond Kr have scalar-relativistic core potentials, and lighter ones no relativity.", "search": "The learned potential OrbMol-v2 searched each molecule's shapes, conformers and spins. It sought the path from random guesses with the bonds half made, and by drawing the free molecules together, and followed each saddle down on both sides. Isomers of one complex are taken to interconvert freely.", "structures": "The lowest few forms of each molecule and the lowest path's saddles were relaxed in ωB97X-D3(BJ), in def2-TZVP with def2-SVP on C and H. So were that path's intermediates, and the reactants' complex and the deepest one where the potential binds them by over 34 kJ/mol, in one whole spin. That functional also gave the harmonic vibrations (by finite differences), the dipoles, the Mayer bond orders and the Hirshfeld charges, whose free atoms are spherical, spin-restricted Hartree–Fock ones.", "energies": "Single points on those structures in def2-TZVPD, with no counterpoise correction. ωB97M-V is the main method, and each molecule has the spin that is lowest in it. Open shells are unrestricted, and so is a singlet saddle, pair's complex or molecule with a partly filled d shell, where ωB97X-D3(BJ) finds that lower. Those states were tested for stability only in that functional, from which the others start. The d⁰ molecules of Cr, Ru and Os were tested too, unless a doubt says otherwise, but are taken as open shells only where all four functionals prefer that by 8 kJ/mol or more, since exact exchange favours it. Other singlet molecules are restricted and untested. r²SCAN has no exact exchange, and usually puts barriers too low. Spin–orbit coupling is left out, but for the levels of free O, OH and halogen atoms, which are from separate first-order PBE0 runs in our DFT code.", "CCSD(T)": "On restricted Hartree–Fock orbitals with a frozen core, in def2-TZVPP, plus MP2's change on going to def2-QZVPP. It isn't extrapolated to a complete basis. Transition metals' outer s and p shells, and the d shells of Ga to Br and In to I, are correlated in these valence bases with no counterpoise correction, which overbinds their saddles and complexes (by up to 26 kJ/mol, or 39%, in a few tests in MP2).", "thermal_terms": "Ideal gases at 1 bar, of rigid rotors with unscaled harmonic vibrations, each in one conformer. The entropy of modes under about 100 cm⁻¹ is damped by Grimme's formula. All the methods share these terms.", "rates": "Transition-state theory from the free reactants over each saddle, with Eckart's tunnelling. That is in series with their meeting, as hard spheres 5 Å across, and with the products' parting, by detailed balance with such a meeting (or for a single product, with its falling apart at kT/h). They're forward rates, in the limit of high pressure, with any complex in a steady state. An error of 10 kJ/mol changes one eightfold at 300 °C. The shared entropies' error can be tenfold too, and isn't in the spread."}, "known_errors": ["Against measurements on small molecules, ωB97M-V missed three of our five marks. Its reaction enthalpies are off by 7 kJ/mol on average (8%) in 27 cases with no transition metal, which passed, and by 20 (24%) in 14 with one, which missed. Its 16 rates of abstraction are off threefold on average, which passed. Its 12 other rates are off twentyfold, and their changes between like cases by 106%, which missed. The worst are its only two of transition metals: Ti(NMe2)4 with NH3 is ten million times too slow, for no known reason, and Fe(CO)4 with H2, which changes spin, 20,000 times too fast. Its 20 activation energies are off by 7 kJ/mol (42%), which missed. In that order CCSD(T), which lacks that Ti case, is off by 6%, 16%, elevenfold, eightfold and 21%. Four more cases have no calculated rate. Nearly all the rates are of silanes and germanes, and none is of Mo, W, Ru, Rh or Ir, nor of an exchange between centres, a silylation, an addition to an oxo or a transfer of O.", "In 47 random cases with a rate, most of them small, a separate search from other random starts gave one over ten times higher in 1 (2%), by 300,000 times, and over ten times lower in 2.", "DFT refines only the potential's lowest saddle for a stage, unless that fails. "], "molecules": {"BCl3": {"spin": "singlet", "reacting_bonds": ["B–Cl 1.74 Å, order 1.33"], "charges_e": ["B +0.16"], "dipole_D": 0.0, "symmetry_number": 6}, "HI": {"spin": "singlet", "reacting_bonds": ["H–I 1.61 Å, order 0.99"], "dipole_D": 0.51, "symmetry_number": 1}, "BCl2I": {"spin": "singlet", "reacting_bonds": ["B–I 2.11 Å, order 1.32"], "charges_e": ["B +0.11"], "dipole_D": 0.08, "symmetry_number": 2}, "HCl": {"spin": "singlet", "reacting_bonds": ["H–Cl 1.28 Å, order 0.99"], "dipole_D": 1.26, "symmetry_number": 1}}, "reaction_enthalpy_at_298_K_kJ_mol": {"ωB97M-V": 30.4, "PW6B95-D3(BJ)": 27.7, "PBE0-D3(BJ)": 25.8, "r²SCAN-D4": 28.5, "CCSD(T)": 23.6, "range": "6.8 kJ/mol, 25% of their mean size", "signs": "agree"}, "of_which_zero_point_kJ_mol": 1.3, "reaction_entropy_at_298_K_J_mol_K": 9.5, "ωB97M-V_reaction_free_energy_at_1_bar_kJ_mol": {"100 °C": 26.8, "200 °C": 25.9, "300 °C": 24.9, "400 °C": 23.9}, "paths": [{"whole_spin": "singlet", "tries": 192, "path": "The lowest found. A lower one may exist.", "stages": [{"saddle_between": "the reactants' complex and the products' complex, by descents in DFT", "imaginary_mode_cm-1": "935i", "enthalpy_over_the_free_reactants_at_298_K_kJ_mol": {"ωB97M-V": 108.7, "PW6B95-D3(BJ)": 98.9, "PBE0-D3(BJ)": 83.2, "r²SCAN-D4": 84.2, "CCSD(T)": 104.7, "range": "25.5 kJ/mol, 27% of their mean size", "signs": "agree"}, "of_which_zero_point_kJ_mol": -3.6, "entropy_at_298_K_J_mol_K": -133.4, "parting": ["B–Cl 1.98 Å, order 0.84", "H–I 1.87 Å, order 0.52"], "forming": ["B–I 2.38 Å, order 0.79", "H–Cl 1.57 Å, order 0.43"], "charge_on_the_first_reactants_atoms_e": -0.13, "structure_Å": "Cl 0.00 0.00 0.00; B 0.46 -0.69 -1.56; Cl -0.49 -2.02 -2.23; Cl 0.72 0.74 -2.91; I 2.78 -1.25 -1.56; H 2.13 0.11 -2.65"}]}], "rates": {"°C": [100, 200, 300, 400], "log10_rate_constant_cm3_per_molecule_and_s": {"ωB97M-V": [-28.3, -25.0, -22.8, -21.2], "PW6B95-D3(BJ)": [-27.0, -23.9, -21.9, -20.5], "PBE0-D3(BJ)": [-24.8, -22.2, -20.5, -19.2], "r²SCAN-D4": [-24.9, -22.3, -20.6, -19.3], "CCSD(T)": [-27.8, -24.6, -22.4, -20.9], "range": [3.5, 2.8, 2.3, 2.0]}, "ωB97M-V_log10_chance_per_collision": [-18.8, -15.5, -13.4, -11.8], "ωB97M-V_limited_at_300_°C_by": "a saddle", "ωB97M-V_tunnelling_factor_at_the_highest_saddle": [1.8, 1.4, 1.3, 1.2]}, "run_times": ["search over shapes, conformers and spins, with the learned potential OrbMol-v2, 4 runs (2 to 4 atoms): 7 to 13 s each on 4 vCPUs (AMD EPYC, Intel Xeon).", "ωB97X-D3(BJ) relaxations and vibrations, and single points in four functionals, in PySCF, 3 runs (2 to 4 atoms): 8 to 66 s each on 4 vCPUs (AMD EPYC).", "ωB97X-D3(BJ) relaxations and vibrations, and single points in four functionals, in PySCF (4 atoms): 74 s on 8 vCPUs (AMD EPYC).", "search for a reaction's path, with the learned potential OrbMol-v2, 2 runs (6 atoms): 84 to 105 s each on 16 vCPUs (AMD EPYC, Intel Xeon).", "ωB97X-D3(BJ) saddle search and vibrations, and single points in four functionals, in PySCF (6 atoms): 531 s on 8 vCPUs (AMD EPYC).", "CCSD(T) in a triple-zeta basis, and MP2 in that and a quadruple-zeta one, in PySCF, 2 runs (4 to 6 atoms): 91 to 332 s each on 8 vCPUs (AMD EPYC).", "CCSD(T) in a triple-zeta basis, and MP2 in that and a quadruple-zeta one, in PySCF, 3 runs (2 to 4 atoms): 4 to 63 s each on 4 vCPUs (AMD EPYC)."]}